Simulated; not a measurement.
{"series": "Adsorption of compounds of Mo on TiN(111), with a full layer of O in the places of the next N", "what_changes": "the ligands", "about": "These values are gathered from the members' own records, and the series may have further members that aren't given here. A pair of members is compared in the methods that have both. The methods disagree on it if two put it in opposite orders, each by more than any stated margin, and it's otherwise too close to tell if one is within that margin. Signs are counted likewise. A percentage is null where the mean size is within the margin. Agreement between methods doesn't show that they're right.", "quantities": [{"quantity": "adsorption energy, in eV", "methods_and_checks": ["Plane-wave PAW DFT, with one adsorbate in a periodic slab's cell. A learned potential proposed the poses, r²SCAN+rVV10 relaxed the best, and the other functionals took its lowest structure, which they relaxed again on metals and left as it was elsewhere, so another form may be lower in them. Each value is for the lowest structure found in which the adsorbate stays whole, counted from the clean slab and the free adsorbate, and is negative for binding. A member that reacted in every start, or in effect in its lowest structure, is missing. Reactions weren't searched for and no barrier was calculated, so a member with no remark on a lower product may be only metastable too. Members can also differ in their cell, as each one's coverage shows, and unlike surfaces in their slab's thickness and in how fully they're ended."], "members": [{"member": "MoO2Cl2", "note": "1.1 per nm²; O bonded to the surface's Ti at 1.83 Å, with 3 Ti–N bonds of the slab opened; its class is unchecked against measurements", "r²SCAN+rVV10": -1.21, "rev-vdW-DF2": -0.83, "vdW-DF2": -1.72}, {"member": "MoOCl4", "note": "1.1 per nm²; Cl bonded to the surface's Ti at 2.46 Å, with 3 Ti–N bonds of the slab opened; its class is unchecked against measurements", "r²SCAN+rVV10": -1.95, "rev-vdW-DF2": -1.42, "vdW-DF2": -2.24}, {"member": "MoCl5", "note": "1.1 per nm²; Cl bonded to the surface's Ti at 2.36 Å, with 3 Ti–N bonds of the slab opened; its class is unchecked against measurements", "r²SCAN+rVV10": -1.86, "rev-vdW-DF2": -1.29}, {"member": "MoF6", "note": "1.1 per nm²; Mo bonded to the surface's Ti at 2.52 Å, with 3 Ti–N bonds of the slab opened, in effect an addition, in which its F atoms have largely pulled a Ti out of the surface; its class is unchecked against measurements", "r²SCAN+rVV10": -1.65, "rev-vdW-DF2": -1.07, "vdW-DF2": -2.12}, {"member": "Mo(CO)6", "note": "1.1 per nm²; no bond to the surface; its class is unchecked against measurements", "r²SCAN+rVV10": -0.47, "rev-vdW-DF2": -0.35, "vdW-DF2": -0.42}, {"member": "Mo(C6H6)2", "note": "1.1 per nm²; no bond to the surface; its class is unchecked against measurements", "r²SCAN+rVV10": -1.42, "rev-vdW-DF2": -1.31, "vdW-DF2": -1.34}, {"member": "Mo(NMe2)4", "note": "1.1 per nm²; N bonded to the surface's Ti at 2.05 Å, with 3 Ti–N bonds of the slab opened; its class is unchecked against measurements", "r²SCAN+rVV10": -1.68, "rev-vdW-DF2": -1.46, "vdW-DF2": -2.02}, {"member": "Mo(NtBu)2(NMe2)2", "note": "0.7 per nm²; N bonded to the surface's Ti at 2.05 Å, with 3 Ti–N bonds of the slab opened; its class is unchecked against measurements", "r²SCAN+rVV10": -1.98, "rev-vdW-DF2": -1.72, "vdW-DF2": -2.3}], "agreement": {"margin": 0.05, "all methods": {"on_each_member's_sign": {"agree": 8, "disagree": 0}, "on_each_pair's_order": {"agree": 21, "disagree": 4, "too_close_to_tell": 3}}, "rev-vdW-DF2 against r²SCAN+rVV10": {"on_each_member's_sign": {"agree": 8, "disagree": 0}, "on_each_pair's_order": {"agree": 22, "disagree": 2, "too_close_to_tell": 4}, "mean_difference": 0.346, "mean_absolute_difference_as_percent_of_the_mean_size": 22.7, "mean_absolute_difference_in_changes_between_members_as_percent_of_their_mean_size": 42.2}, "vdW-DF2 against r²SCAN+rVV10": {"on_each_member's_sign": {"agree": 7, "disagree": 0}, "on_each_pair's_order": {"agree": 18, "disagree": 1, "too_close_to_tell": 2}, "mean_difference": -0.257, "mean_absolute_difference_as_percent_of_the_mean_size": 19.9, "mean_absolute_difference_in_changes_between_members_as_percent_of_their_mean_size": 45.6}}}]}